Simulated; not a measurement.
{"film": "amorphous Ga–Zn oxide (Ga:Zn = 1:1)", "defect": "a doubly ionised oxygen vacancy", "series": "Oxygen vacancies in whole cells of amorphous In–Ga–Zn oxides, from film to film", "method": "Plane-wave PAW DFT in our DFT code, at the one k-point (¼, ¼, ¼) and at the film's own fixed lattice. r²SCAN found the structures, with the middle of a smooth cutoff at 330 eV in the searches and then at 540 eV. HSE06, DD-PBE0 and HISS are single points at those structures, at 510 eV. DD-PBE0 has 1/ε∞ = 0.306 of exact exchange, by the film's calculated ε∞, and HISS is a double range-separated hybrid. An even number of electrons was relaxed without spin, and then tested for a lower magnetic state in r²SCAN, but not in the hybrids. \"HSE06, relaxed\" has each structure converged again in HSE06. The search alone was at the k-point (½, ½, ½). A site is named by the metals about its O in the perfect film. A vacancy's site is the O's place that is left over when all O are matched to those by the least movement. The vacancy was relaxed at every O, and again with each near O halfway into it. Further starts came from a learned potential, which relaxed nine hard shakes at every O, and annealed the 16 lowest sites for 16 ps at up to 900 K. The neutral vacancy was relaxed at every O and about the lowest ionised forms, with metals drawn together, but had no anneal of its own, which may raise the level. A neutral form counts only if it keeps its electrons, though one that gives them to the conduction band may lie lower. A minimum or a hop wasn't kept if its atoms that move over 0.5 Å (16 or more, for a neutral form) form a chain across the cell, and so join their own images. A glass can relax for good when it's disturbed. So at low or limiting minima the defect was undone and the film relaxed, and any gain of over 0.05 eV was added back there, and at each minimum that is nearer to that film than to the first. That test can miss a gain, so a low site may still owe some of its depth to one. It can also find a gain that a form hadn't taken, which puts that form too high. A vacancy's O was put back in its own place and in other holes, 24 of them for the lowest sites. Hops between those minima were then tried in rounds, the likeliest to carry the flow first, by nudged elastic bands, and each saddle was converged and relaxed down both sides. It gets the lesser of their gains, and lies no lower than either. A converged elastic band also joins its own ends, at its top, and a low one that failed to was run longer, with twice the images. A band can step over a narrow saddle or a gain, or pass through a minimum or a hop that spans the cell, and so may join its ends too low. A minimum's chain across the cell was counted from the first film. But once the search had ended, up to two refused minima of charge +2 were tested further, if they lay over 0.05 eV under the lowest and had no chain as counted from a film that had relaxed for good. Each was kept if it stayed that low after more tests for a gain, and also after allowing for its change against plain vacancies in a cell four times as large. A gain that those tests found was also added back at any kept minimum that is nearer to its film than to every earlier one. The long-range barrier is the top of the lowest way that was found from a site to its own periodic image, over the cell's lowest site, without the zero-point energy. The diffusivity D is that of one defect in equilibrium on the whole periodic network, as the mean of three axes. The search aims at the lowest way in any direction, so D is often that of one channel, which repeats from cell to cell. Rates are from harmonic transition-state theory with quantum modes and no thermal expansion, times Skodje and Truhlar's tunnelling factor for a parabolic barrier. A prefactor is one saddle's rate divided by exp(−barrier/kT), so it includes the zero-point energy, which the barrier leaves out. Every method's rate has r²SCAN's prefactor, in which any other mode within 15 cm⁻¹ of zero counts as 15. The modes are the whole cell's, at the search's settings. A site's share of the time includes its vibrations' free energy, and a rate from the lowest site counts only for that site's share. Only the sites and saddles that matter most were converged at 540 eV, and have their own hybrids and modes. The rest keep the search's energies, moved as those moved on average, though a hybrid can reorder them by a few tenths of an eV. A linear fit of ours, of the hybrids' energies to interatomic distances, then picked any further minima of charge +2 that a hybrid might put under the lowest, and up to three of those were converged too. One was passed over if it lay in another relaxed film, or if its own or a neighbour's undoing showed a gain in r²SCAN, or by that fit one of over half its depth in a hybrid. No value is the fit's. It also picked saddles to converge, where their assumed heights made a hybrid's way across seem too low or too high. A step's free energy is never taken as lower than that of either end. Where unconverged minima more than halved D in that way, the weightiest were converged too. A missed hop would make D too low, and a missed deeper site too high. A real film also has rarer and deeper sites than one cell, and other defects that trap, so fewer defects should move more slowly there. A formation energy has the Fermi level at the same method's conduction edge, with the atoms at rest, counts O from ½O₂ and H from ½H₂, and has Kumagai and Oba's correction for a charge's images, as the mean over the cell's converged structures at that charge. The level is the Fermi level at which the lowest forms that were found at the two charges tie, wherever they lie in the cell. It's counted from that edge, so one in the gap is negative. D is the vacancy's, as the net flow of O that it carries, and not a tracer's. D at the edge is for the Fermi level at the conduction edge, if the ionised vacancy freely becomes the cell's lowest neutral one, which is assumed not to move. That one's hops would raise it, and a lower neutral form would lower it. It leaves out the charge +1, and the change in vibrations between those two. In, Ga and Zn count as bonded to O within 2.65, 2.35 and 2.5 Å, and to H within 2.45, 2.2 and 2.25. A bond to O is broken or made if it passes that by 0.15 Å on both sides.", "film's_making": "The film is modelled by 8 cubic, periodic and stoichiometric cells of 162 atoms, with no surface and no hydrogen of their own. A learned potential cooled each from a melt, at 10 K/ps from 1,900 to 700 K, at no pressure. r²SCAN relaxed the cells to zero pressure, though a cube keeps a shear stress of about 1 GPa, and aged them: it put a vacancy (neutral, and +2) or a proton at each O, or a hydride beside each metal atom, relaxed, undid that and relaxed again, and kept any form that was over 0.04 eV lower with no O–O or metal–metal bond. A wider search can still find lower ones. A sputtered or ALD film isn't made so, and its structure may differ.", "known_errors": "An ionised vacancy's change fills much of so small a cell, so one cell's figures are rough. In six cells of different compositions, r²SCAN's search went on with more starts at every O, about 65% more hops and a longer anneal at 1,000 K. That found a lower way across in three, by 0.10 to 0.32 eV, and moved the barrier by 0.13 eV (root mean square; 9%) and D at 300 °C by 0.9 of a decade. In 12 cells the lowest site and the two weightiest saddles were converged again in a cell eight times as large, in r²SCAN at the lower cutoff and with no new search. The heights of 19 saddles moved by 0.27 eV (root mean square; 19% of the mean barrier), and by up to 0.8, while 5 didn't converge. None of those cells was of lowered density. A minimum that is nearer to several relaxed films than to the first takes the greatest of their gains, which may be too much. At the search's own sites every method takes r²SCAN's gain, which the lowest has in about a third of the cells. Some of a site's depth in a hybrid may be a gain of the film's that r²SCAN lacks. The remaining tests were of single hops in such films. At the full cutoff and with opposite finite differences, 12 hops' r²SCAN prefactors moved by 0.08 of a decade (root mean square; 20%), but the harmonic approximation itself wasn't tested. At the same structures, 31 r²SCAN barriers differed in VASP by 0.05 eV (root mean square; 6%). Against the RPA at the same structures, 36 barriers of defects with H were on average 12% lower in r²SCAN, and 7 to 8% in HSE06 and DD-PBE0, while HISS's scattered by 12%. For 24 of bare vacancies, the root mean square difference was 5% in HSE06 and DD-PBE0, 10% in r²SCAN and 14% in HISS.", "lab_check": "We found no measured barrier or rate that is known to be this defect's, so these values are unchecked. Models of films' anneals and transistors' drift that were built on like calculations have missed their tests against measurements.", "cell": {"name": "cell 7", "atoms": "Ga36 Zn36 O90", "side_Å": 12.69, "film's_density_g/cm³": 5.17, "defects_per_cm³": "5e+20"}, "search": "704 relaxations and 630 tried hops gave 590 minima and 357 saddles that were kept. Of those, 4 sites and 5 tops were converged at 540 eV and kept, which in r²SCAN at 300 °C have 98% of the defect's time and 97% of the resistance. The main ones are given.", "lowest_sites": [{"site": "O 104 (Ga2Zn)", "film's_change": {"furthest_move": "Ga by 1.29 Å", "move_over_0.5_Å": "4 Ga, 2 Zn and 7 O", "bonds_broken": "2 Ga–O and 4 Zn–O", "bonds_made": "4 Ga–O and 3 Zn–O"}, "over_the_lowest_eV": {"r²SCAN": 0.0, "HSE06": 0.0, "DD-PBE0": 0.0, "HISS": 0.0, "HSE06, relaxed": 0.0}, "share_of_the_defect's_time_in_r²SCAN": {"100 °C": "85%", "400 °C": "31%"}}, {"site": "O 104 (Ga2Zn)", "film's_change": {"furthest_move": "Zn by 1.97 Å", "move_over_0.5_Å": "5 Zn, 5 Ga and 7 O", "bonds_broken": "3 Ga–O and 7 Zn–O", "bonds_made": "5 Ga–O and 6 Zn–O"}, "over_the_lowest_eV": {"r²SCAN": 0.18, "HSE06": 0.23, "DD-PBE0": 0.28, "HISS": 0.31, "HSE06, relaxed": 0.22}, "share_of_the_defect's_time_in_r²SCAN": {"100 °C": "9%", "400 °C": "36%"}}], "lowest_way_across_in_r²SCAN": {"steps": 10, "sites": "O 160 (Ga2Zn2), O 104 (Ga2Zn), O 159 (Ga2Zn2), O 151 (Ga2Zn2), O 78 (Ga2Zn), O 160 (Ga2Zn2)"}, "limiting_steps": [{"step": "the film rearranges about the defect", "top": "a saddle", "sites": ["Ga2Zn", "Ga2Zn2"], "O_moves_Å": 0.77, "film's_change": {"furthest_move": "Ga by 1.03 Å", "move_over_0.5_Å": "1 Ga and 2 O", "bonds_broken": "1 Ga–O", "bonds_made": "1 Ga–O and 1 Zn–O"}, "moving_O's_metals": "Ga at 1.84 Å (5 O), Ga at 1.98 Å (5 O), Zn at 2.12 Å (5 O)", "atoms_within_3.5_Å_of_the_moving_O_xyz": "O 0.00 0.00 0.00; Ga 0.31 0.27 -1.80; Ga 1.23 -0.76 1.35; Zn -1.04 -1.84 -0.20; O -1.30 -0.86 -2.07; Ga -1.32 2.17 0.60; O -0.17 -2.05 1.61; O 1.17 0.84 2.38; O 2.03 1.15 -1.73; O 0.16 3.05 0.02; O 2.94 -0.74 0.56; O -1.70 1.29 2.23; Zn -2.87 0.39 -1.73; O -0.28 1.76 -2.87; O -2.63 2.09 -0.68; Ga -0.30 0.69 3.41", "imaginary_wavenumber_cm⁻¹": 136, "over_the_lowest_site_eV": {"r²SCAN": 1.69, "HSE06": 1.82, "DD-PBE0": 1.97, "HISS": 2.23, "HSE06, relaxed": 1.82}, "prefactor_from_r²SCAN's_lowest_site_THz": {"100 °C": 370.0, "200 °C": 240.0, "300 °C": 190.0, "400 °C": 170.0}, "share_of_the_network's_resistance_in_r²SCAN": {"100 °C": "96%", "400 °C": "75%"}, "sets_the_barrier_in": ["r²SCAN", "HSE06", "HSE06, relaxed"]}, {"step": "the film rearranges about the defect", "top": "a saddle", "sites": ["Ga2Zn"], "O_moves_Å": 0.95, "film's_change": {"furthest_move": "O by 1.49 Å", "move_over_0.5_Å": "5 O, 1 Zn and 2 Ga", "bonds_broken": "2 Ga–O and 1 Zn–O", "bonds_made": "1 Ga–O and 2 Zn–O"}, "moving_O's_metals": "Ga at 1.82 Å (5 O), Ga at 1.87 Å (5 O), Zn at 1.96 Å (5 O)", "atoms_within_3.5_Å_of_the_moving_O_xyz": "O 0.00 0.00 0.00; Ga -0.20 1.02 -1.49; Ga 0.79 -0.06 1.70; Zn -1.62 -1.08 0.25; O -0.81 -1.13 2.10; O -1.94 0.18 -1.75; O 2.56 0.12 0.98; Zn 0.99 -2.43 -0.86; O 1.41 2.06 -1.37; O -0.84 -2.79 -0.45; O 0.54 1.64 2.55; O 0.45 0.06 -3.11; Zn 2.82 1.79 0.03; O 2.47 -1.63 -1.67", "imaginary_wavenumber_cm⁻¹": 54, "over_the_lowest_site_eV": {"r²SCAN": 1.51, "HSE06": 1.59, "DD-PBE0": 1.7, "HISS": 1.9, "HSE06, relaxed": 1.58}, "prefactor_from_r²SCAN's_lowest_site_THz": {"100 °C": 93.0, "200 °C": 69.0, "300 °C": 59.0, "400 °C": 54.0}, "share_of_the_network's_resistance_in_r²SCAN": {"100 °C": "1%", "400 °C": "9%"}}, {"step": "the film rearranges about the defect", "top": "a saddle", "sites": ["Ga2Zn", "Ga2Zn"], "O_moves_Å": 1.36, "film's_change": {"furthest_move": "O by 1.36 Å", "move_over_0.5_Å": "4 O and 1 Ga", "bonds_broken": "3 Ga–O and 1 Zn–O", "bonds_made": "1 Ga–O and 2 Zn–O"}, "moving_O's_metals": "Ga at 1.90 Å (5 O), Zn at 1.99 Å (6 O)", "atoms_within_3.5_Å_of_the_moving_O_xyz": "O 0.00 0.00 0.00; Ga 0.84 0.41 1.65; Zn 0.26 -1.63 -1.11; Ga -0.18 2.46 -0.27; O -0.43 1.95 1.51; Ga -2.43 -1.04 -0.15; O -1.22 -2.46 0.49; O -1.81 -1.08 -1.86; O 1.39 -1.57 1.94; Zn -1.16 0.58 -2.55; O 2.60 0.81 1.11; O 2.38 -1.40 -1.15; O 0.50 -0.54 -2.95; Ga -0.25 -2.35 2.11; O -1.34 2.34 -1.68; O -3.07 0.31 0.90; Ga -2.23 1.62 1.87; Ga 3.26 -0.71 0.29; Ga 2.28 -0.21 -2.58", "imaginary_wavenumber_cm⁻¹": 112, "over_the_lowest_site_eV": {"r²SCAN": 1.75, "HSE06": 1.83, "DD-PBE0": 1.9, "HISS": 2.05, "HSE06, relaxed": 1.83}, "prefactor_from_r²SCAN's_lowest_site_THz": {"100 °C": 50.0, "200 °C": 41.0, "300 °C": 37.0, "400 °C": 35.0}, "share_of_the_network's_resistance_in_r²SCAN": {"100 °C": "2%", "400 °C": "7%"}}, {"step": "O moves into the vacancy", "top": "a saddle", "sites": ["Ga2Zn", "Ga2Zn2"], "O_moves_Å": 1.68, "film's_change": {"furthest_move": "O by 1.68 Å", "move_over_0.5_Å": "2 O and 1 Ga", "bonds_broken": "1 Ga–O and 1 Zn–O", "bonds_made": "1 Ga–O and 1 Zn–O"}, "moving_O's_metals": "Ga at 1.87 Å (5 O), Ga at 1.94 Å (5 O), Zn at 2.01 Å (4 O)", "atoms_within_3.5_Å_of_the_moving_O_xyz": "O 0.00 0.00 0.00; Ga 0.34 0.31 -1.81; Ga 1.23 -0.43 1.43; Zn -1.24 -1.57 -0.22; O -0.52 -0.98 2.32; O -1.46 -0.59 -2.04; Ga -1.40 2.32 0.38; O 1.03 1.22 2.30; O 1.90 1.41 -1.64; O 2.91 -0.45 0.60; Ga -0.60 0.79 2.97; O -1.92 1.71 2.02; O -0.26 -3.28 -0.65; O 0.90 -1.01 -3.10; O -0.04 3.43 0.04", "imaginary_wavenumber_cm⁻¹": 112, "over_the_lowest_site_eV": {"r²SCAN": 1.83, "HSE06": 1.83, "DD-PBE0": 1.89, "HISS": 2.0, "HSE06, relaxed": 1.83}, "prefactor_from_r²SCAN's_lowest_site_THz": {"100 °C": 87.0, "200 °C": 81.0, "300 °C": 78.0, "400 °C": 76.0}, "share_of_the_network's_resistance_in_r²SCAN": {"100 °C": "0%", "400 °C": "3%"}, "sets_the_barrier_in": ["DD-PBE0"]}, {"step": "the film rearranges about the defect", "top": "a saddle", "sites": ["Ga2Zn2"], "O_moves_Å": 1.49, "film's_change": {"furthest_move": "O by 1.49 Å", "move_over_0.5_Å": "5 O, 1 Zn and 4 Ga", "bonds_broken": "2 Ga–O and 1 Zn–O", "bonds_made": "1 Ga–O and 3 Zn–O"}, "moving_O's_metals": "Ga at 1.81 Å (4 O), Ga at 1.86 Å (4 O), Zn at 2.04 Å (4 O)", "atoms_within_3.5_Å_of_the_moving_O_xyz": "O 0.00 0.00 0.00; Ga -1.11 -0.73 -1.24; Ga 1.81 -0.44 -0.13; Zn 0.31 1.34 1.51; Ga -0.25 1.98 -1.51; O 2.21 0.85 1.09; O -0.28 0.27 -2.59; O -0.08 2.67 0.12; O 1.79 -2.18 0.47; O -1.16 -2.52 -0.72; O -2.83 -0.39 -0.80; O 2.45 -0.15 -1.81; Ga 0.27 -3.20 0.35; O -0.91 1.12 2.97", "imaginary_wavenumber_cm⁻¹": 107, "over_the_lowest_site_eV": {"r²SCAN": 1.73, "HSE06": 1.77, "DD-PBE0": 1.87, "HISS": 2.05, "HSE06, relaxed": 1.77}, "prefactor_from_r²SCAN's_lowest_site_THz": {"100 °C": 95.0, "200 °C": 75.0, "300 °C": 66.0, "400 °C": 61.0}, "share_of_the_network's_resistance_in_r²SCAN": {"100 °C": "0%", "400 °C": "1%"}, "sets_the_barrier_in": ["HISS"]}], "long-range_barrier_eV": {"r²SCAN": 1.69, "HSE06": 1.82, "DD-PBE0": 1.89, "HISS": 2.05, "HSE06, relaxed": 1.82}, "its_range_across_methods": {"eV": 0.36, "percent_of_their_mean": 19}, "that_barrier_plus_the_lowest_site's_formation_energy_eV": {"r²SCAN": 4.58, "HSE06": 5.1, "DD-PBE0": 6.25, "HISS": 6.19, "HSE06, relaxed": 5.13}, "plainly_relaxed_vacancies_over_the_lowest_site_in_r²SCAN_eV": {"least": 0.68, "median": 1.94}, "level_(+2/0)_between_the_lowest_forms,_from_the_conduction_edge_eV": {"r²SCAN": 0.12, "HSE06": -0.12, "DD-PBE0": -0.62, "HISS": -0.39, "HSE06, relaxed": -0.14}, "diffusivity": {"100 °C": {"log10_of_D_in_cm²/s": {"r²SCAN": -22.6, "HSE06": -24.2, "DD-PBE0": -25.7, "HISS": -27.9, "HSE06, relaxed": -24.2}, "range_in_decades": 5.2, "log10_of_D_at_the_edge": {"r²SCAN": -22.6, "HSE06": -27.5, "DD-PBE0": -42.5, "HISS": -38.4, "HSE06, relaxed": -28.0}}, "200 °C": {"log10_of_D_in_cm²/s": {"r²SCAN": -18.1, "HSE06": -19.2, "DD-PBE0": -20.4, "HISS": -22.1, "HSE06, relaxed": -19.2}, "range_in_decades": 4.0, "log10_of_D_at_the_edge": {"r²SCAN": -18.1, "HSE06": -21.7, "DD-PBE0": -33.6, "HISS": -30.4, "HSE06, relaxed": -22.1}}, "300 °C": {"log10_of_D_in_cm²/s": {"r²SCAN": -15.2, "HSE06": -16.0, "DD-PBE0": -16.9, "HISS": -18.4, "HSE06, relaxed": -16.1}, "range_in_decades": 3.2, "log10_of_D_at_the_edge": {"r²SCAN": -15.2}}, "400 °C": {"log10_of_D_in_cm²/s": {"r²SCAN": -13.2, "HSE06": -13.9, "DD-PBE0": -14.5, "HISS": -15.8, "HSE06, relaxed": -13.9}, "range_in_decades": 2.5, "log10_of_D_at_the_edge": {"r²SCAN": -13.2, "HSE06": -15.4, "DD-PBE0": -23.7, "HISS": -21.5, "HSE06, relaxed": -15.6}}}, "Arrhenius_fit_of_D": {"activation_energy_eV": {"r²SCAN": 1.56, "HSE06": 1.73, "DD-PBE0": 1.85, "HISS": 2.01, "HSE06, relaxed": 1.72}, "log10_of_D0_in_cm²/s": {"r²SCAN": -1.5, "HSE06": -0.9, "DD-PBE0": -0.6, "HISS": -0.7, "HSE06, relaxed": -1.0}}, "notes": ["The defect was undone at 36 minima of charge +2, and the film gained under 0.05 eV at each."], "run_times": ["rough r²SCAN relaxations of a search, in our DFT code, 130 runs (162 atoms): 7 to 37 s each on one H200.", "rough r²SCAN searches for saddles, from guesses or nudged elastic bands, with their descents, in our DFT code, 208 runs (161 atoms): 28 to 215 s each on one H200.", "rough r²SCAN relaxations of a search, in our DFT code, 2 runs (162 atoms): 16 to 18 s each on one H100.", "rough r²SCAN searches for saddles, from guesses or nudged elastic bands, with their descents, in our DFT code, 2 runs (161 atoms): 81 to 99 s each on one H100.", "rough r²SCAN nudged elastic bands with twice the images, and their saddles and descents, in our DFT code (161 atoms): 33 s on one H200.", "rough r²SCAN relaxations of a search, in our DFT code, 12 runs (162 atoms): 146 to 912 s each on 4 vCPUs (AMD EPYC, Intel Xeon).", "r²SCAN relaxation and single point, in our DFT code, 4 runs (161 atoms): 11 to 15 s each on one H200.", "single points in HSE06, DD-PBE0, HISS, with the search for lower states, in our DFT code, 7 runs (161 atoms): 33 to 39 s each on one H200.", "HSE06 relaxation and single point, in our DFT code, 4 runs (161 atoms): 18 to 20 s each on one H200.", "the whole cell's rough r²SCAN force constants, by finite differences, in our DFT code, 9 runs (161 atoms): 94 to 114 s each on one H200.", "r²SCAN saddle search and single point, in our DFT code, 5 runs (161 atoms): 12 to 16 s each on one H200.", "HSE06 saddle search and single point, in our DFT code, 3 runs (161 atoms): 20 to 25 s each on one H200.", "single points in HSE06, DD-PBE0, HISS, with the search for lower states, in our DFT code (161 atoms): 35 s on one H100.", "HSE06 saddle search and single point, in our DFT code (161 atoms): 21 s on one H100.", "single points in HSE06, DD-PBE0, HISS, with the search for lower states, in our DFT code (161 atoms): 653 s on 16 vCPUs (AMD EPYC).", "HSE06 saddle search and single point, in our DFT code (161 atoms): 440 s on 16 vCPUs (AMD EPYC).", "the molecule O₂ in each method, in our DFT code (2 atoms): 79 s on one H200."]}